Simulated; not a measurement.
{"step": "SiI2OH* → SiIOH* + I*", "face": "CsCl-type RuSi(110)", "method": "r²SCAN+rVV10 single points in two plane-wave PAW programs, our DFT code and VASP 6.6.1 (at 600 eV, mostly on its GW or hard potentials, with real-space projectors and from a rough start in RPBE), on a saddle and the minima on its two sides, as rev-vdW-DF2 made them from a learned potential's path. They share the slab of 64 atoms, the k-mesh and the smearing. Both values are without spin, so that they can be compared. rev-vdW-DF2 found no moment at the saddle, though r²SCAN may have a lower, magnetic state. The minima needn't be the lowest states of the reactants and products, and a star marks what is adsorbed. This tests the programs, and says nothing of the functional's own error.", "bonded": {"before": "Si to 1 Ru; I to 1 Ru (×2)", "top": "Si to 1 Ru; I to 2 Ru and 1 Si; I to 1 Ru", "after": "Si to 1 Ru; I to 2 Ru and 1 Si; I to 1 Ru"}, "top_above_the_minimum_before_it_eV": {"our DFT code": 0.174, "VASP": 0.177, "difference": "0.003 eV, 1.7% of their mean size"}, "top_above_the_minimum_after_it_eV": {"our DFT code": 0.017, "VASP": 0.016, "difference": "0.001 eV, of values near zero"}, "run_times": ["r²SCAN+rVV10 single point on a slab in our DFT code, with a search for lower electronic states, 3 runs (69 atoms): 101 to 192 s each on 16 vCPUs (AMD EPYC, Intel Xeon)."]}